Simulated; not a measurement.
{"reaction": "Ru(Me-amd)2(CO)2 + H2O2 → Ru(Me-amd)(OOH)(CO)2 + HMe-amd", "what": "Protolysis in the gas: the OOH of H2O2 takes the place of Me-amd on Ru, and that leaves with its H.", "abbreviations": {"HMe-amd": "N,N'-dimethylacetamidine, C4H10N2", "Me-amd": "N,N'-dimethylacetamidinate, C4H9N2"}, "about": "One reaction of two uncharged molecules in the gas. The first is a precursor for atomic layer or chemical vapour deposition, a fragment of one or the product of its earlier exchanges, and the other a co-reactant, etchant, by-product or radical that it may meet. Such reactions run where doses overlap, and are only analogues of those on a surface. The reaction was listed by rule, so the same pair may react faster in another way, and its molecules may never have been made. Each is taken as a monomer, though some, such as BH3 and many of Al's, dimerise. Formulas show which atoms are joined, and no multiple bonds.", "method": {"program": "PySCF 2.15.1, in Gaussian basis sets with density fitting. Elements beyond Kr have scalar-relativistic core potentials, and lighter ones no relativity.", "search": "The learned potential OrbMol-v2 searched each molecule's shapes, conformers and spins. It sought the path from random guesses with the bonds half made, and by drawing the free molecules together, and followed each saddle down on both sides. Isomers of one complex are taken to interconvert freely.", "structures": "The lowest few forms of each molecule and the lowest path's saddles were relaxed in ωB97X-D3(BJ), in def2-TZVP with def2-SVP on C and H. So were that path's intermediates, and the reactants' complex and the deepest one where the potential binds them by over 34 kJ/mol, in one whole spin. That functional also gave the harmonic vibrations (by finite differences), the dipoles, the Mayer bond orders and the Hirshfeld charges, whose free atoms are spherical, spin-restricted Hartree–Fock ones.", "energies": "Single points on those structures in def2-TZVPD, with no counterpoise correction. ωB97M-V is the main method, and each molecule has the spin that is lowest in it. Open shells are unrestricted, and so is a singlet saddle, pair's complex or molecule with a partly filled d shell, where ωB97X-D3(BJ) finds that lower. Those states were tested for stability only in that functional, from which the others start. The d⁰ molecules of Cr, Ru and Os were tested too, unless a doubt says otherwise, but are taken as open shells only where all four functionals prefer that by 8 kJ/mol or more, since exact exchange favours it. Other singlet molecules are restricted and untested. r²SCAN has no exact exchange, and usually puts barriers too low. Spin–orbit coupling is left out, but for the levels of free O, OH and halogen atoms, which are from separate first-order PBE0 runs in our DFT code.", "thermal_terms": "Ideal gases at 1 bar, of rigid rotors with unscaled harmonic vibrations, each in one conformer. The entropy of modes under about 100 cm⁻¹ is damped by Grimme's formula. All the methods share these terms.", "rates": "Transition-state theory from the free reactants over each saddle, with Eckart's tunnelling. That is in series with their meeting, as hard spheres 5 Å across, and with the products' parting, by detailed balance with such a meeting (or for a single product, with its falling apart at kT/h). They're forward rates, in the limit of high pressure, with any complex in a steady state. An error of 10 kJ/mol changes one eightfold at 300 °C. The shared entropies' error can be tenfold too, and isn't in the spread."}, "known_errors": ["Against measurements on small molecules, ωB97M-V missed three of our five marks. Its reaction enthalpies are off by 7 kJ/mol on average (8%) in 27 cases with no transition metal, which passed, and by 20 (24%) in 14 with one, which missed. Its 16 rates of abstraction are off threefold on average, which passed. Its 12 other rates are off twentyfold, and their changes between like cases by 106%, which missed. The worst are its only two of transition metals: Ti(NMe2)4 with NH3 is ten million times too slow, for no known reason, and Fe(CO)4 with H2, which changes spin, 20,000 times too fast. Its 20 activation energies are off by 7 kJ/mol (42%), which missed. In that order CCSD(T), which lacks that Ti case, is off by 6%, 16%, elevenfold, eightfold and 21%. Four more cases have no calculated rate. Nearly all the rates are of silanes and germanes, and none is of Mo, W, Ru, Rh or Ir, nor of an exchange between centres, a silylation, an addition to an oxo or a transfer of O.", "In 47 random cases with a rate, most of them small, a separate search from other random starts gave one over ten times higher in 1 (2%), by 300,000 times, and over ten times lower in 2.", "DFT refines only the potential's lowest saddle for a stage, unless that fails. "], "molecules": {"Ru(Me-amd)2(CO)2": {"spin": "singlet", "reacting_bonds": ["Ru–N 2.09 Å, order 0.52; summed over that group's 2 donor atoms, 1.02"], "charges_e": ["Ru +0.42"], "dipole_D": 4.55, "symmetry_number": 2}, "H2O2": {"spin": "singlet", "reacting_bonds": ["H–O 0.97 Å, order 0.98"], "dipole_D": 1.85, "symmetry_number": 2}, "Ru(Me-amd)(OOH)(CO)2": {"spin": "singlet", "reacting_bonds": ["Ru–O 2.02 Å, order 0.59; summed over that group's 2 donor atoms, 0.95"], "charges_e": ["Ru +0.42"], "dipole_D": 5.64, "symmetry_number": 1}, "HMe-amd": {"spin": "singlet", "reacting_bonds": ["H–N 1.00 Å, order 0.97"], "dipole_D": 2.53, "symmetry_number": 1}}, "reaction_enthalpy_at_298_K_kJ_mol": {"ωB97M-V": 64.9, "PW6B95-D3(BJ)": 61.8, "PBE0-D3(BJ)": 67.8, "r²SCAN-D4": 50.5, "range": "17.3 kJ/mol, 28% of their mean size", "signs": "agree"}, "of_which_zero_point_kJ_mol": 5.5, "reaction_entropy_at_298_K_J_mol_K": 16.8, "ωB97M-V_reaction_free_energy_at_1_bar_kJ_mol": {"100 °C": 57.2, "200 °C": 53.2, "300 °C": 49.0, "400 °C": 44.4}, "paths": [{"whole_spin": "singlet", "tries": 336, "path": "The lowest found. A lower one may exist.", "stages": [{"saddle_between": "the reactants' complex and the products' complex, by descents on the potential, whose saddle is like this one", "imaginary_mode_cm-1": "128i", "enthalpy_over_the_free_reactants_at_298_K_kJ_mol": {"ωB97M-V": 21.2, "PW6B95-D3(BJ)": 26.0, "PBE0-D3(BJ)": 22.5, "r²SCAN-D4": 9.6, "range": "16.4 kJ/mol, 83% of their mean size", "signs": "agree"}, "of_which_zero_point_kJ_mol": 7.5, "entropy_at_298_K_J_mol_K": -189.6, "parting": ["Ru–N 2.08 Å, order 0.50; summed over that group's 2 donor atoms, 0.69", "H–O 1.03 Å, order 0.84"], "forming": ["Ru–O 2.86 Å, order 0.12", "H–N 1.60 Å, order 0.13"], "charge_on_the_first_reactants_atoms_e": 0.07, "structure_Å": "Ru 0.00 0.00 0.00; C -2.16 1.78 1.73; H -2.23 2.43 0.85; H -3.10 1.21 1.80; H -2.08 2.43 2.62; N -1.00 0.93 1.59; C -0.70 -0.06 2.41; C -1.43 -0.34 3.69; H -1.76 0.59 4.17; H -0.82 -0.91 4.40; H -2.33 -0.94 3.46; N 0.27 -0.80 1.90; C 0.74 -2.06 2.41; H 0.11 -2.90 2.06; H 1.77 -2.23 2.06; H 0.75 -2.08 3.51; C -4.05 -0.29 -0.63; H -4.53 0.62 -0.22; H -4.59 -0.56 -1.56; H -4.23 -1.10 0.09; N -2.62 -0.14 -0.83; C -2.17 0.83 -1.59; C -3.12 1.70 -2.39; H -3.79 2.23 -1.70; H -2.60 2.44 -3.00; H -3.75 1.08 -3.04; N -0.86 1.03 -1.59; C -0.18 1.97 -2.45; H -0.63 2.04 -3.45; H -0.14 2.99 -2.02; H 0.86 1.64 -2.59; C 1.46 1.04 0.11; O 2.39 1.72 0.20; C 0.90 -1.21 -1.14; O 1.46 -1.95 -1.81; O -2.20 -2.59 1.16; H -2.71 -3.40 0.98; O -1.53 -2.41 -0.10; H -1.99 -1.56 -0.45"}], "lowest_complexes_found": [{"what": "the products' complex", "enthalpy_over_the_free_reactants_at_298_K_kJ_mol": {"ωB97M-V": -70.5, "PW6B95-D3(BJ)": -60.2, "PBE0-D3(BJ)": -62.3, "r²SCAN-D4": -78.3, "range": "18.1 kJ/mol, 27% of their mean size", "signs": "agree"}, "entropy_at_298_K_J_mol_K": -187.2, "parting": ["Ru–N 2.14 Å, order 0.41; summed over that group's 2 donor atoms, 0.43", "H–O 1.64 Å, order 0.16"], "forming": ["Ru–O 2.08 Å, order 0.52; summed over that group's 2 donor atoms, 0.58", "H–N 1.04 Å, order 0.86"], "charge_on_the_first_reactants_atoms_e": 0.22}, {"what": "the reactants' complex", "enthalpy_over_the_free_reactants_at_298_K_kJ_mol": {"ωB97M-V": -34.9, "PW6B95-D3(BJ)": -30.7, "PBE0-D3(BJ)": -34.8, "r²SCAN-D4": -37.9, "range": "7.2 kJ/mol, 21% of their mean size", "signs": "agree"}, "entropy_at_298_K_J_mol_K": -154.0, "parting": ["Ru–N 2.08 Å, order 0.50; summed over that group's 2 donor atoms, 0.95", "H–O 0.99 Å, order 0.94"], "forming": ["Ru–O 4.06 Å, order 0.00", "H–N 1.83 Å, order 0.05"], "charge_on_the_first_reactants_atoms_e": 0.11}]}], "rates": {"°C": [100, 200, 300, 400], "log10_rate_constant_cm3_per_molecule_and_s": {"ωB97M-V": [-19.2, -18.3, -17.7, -17.2], "PW6B95-D3(BJ)": [-19.9, -18.8, -18.1, -17.6], "PBE0-D3(BJ)": [-19.4, -18.5, -17.8, -17.3], "r²SCAN-D4": [-17.6, -17.0, -16.6, -16.3], "range": [2.3, 1.8, 1.5, 1.3]}, "ωB97M-V_log10_chance_per_collision": [-9.8, -9.0, -8.4, -7.9], "ωB97M-V_limited_at_300_°C_by": "a saddle", "ωB97M-V_tunnelling_factor_at_the_highest_saddle": [1.0, 1.0, 1.0, 1.0]}, "run_times": ["search over shapes, conformers and spins, with the learned potential OrbMol-v2 (35 atoms): 506 s on 16 vCPUs (AMD EPYC).", "ωB97X-D3(BJ) relaxations and vibrations, and single points in four functionals, in PySCF (35 atoms): 7,007 s on 32 vCPUs (AMD EPYC).", "search over shapes, conformers and spins, with the learned potential OrbMol-v2, 3 runs (4 to 23 atoms): 14 to 119 s each on 4 vCPUs (AMD EPYC, Intel Xeon).", "ωB97X-D3(BJ) relaxations and vibrations, and single points in four functionals, in PySCF (4 atoms): 23 s on 4 vCPUs (AMD EPYC).", "ωB97X-D3(BJ) relaxations and vibrations, and single points in four functionals, in PySCF (23 atoms): 6,765 s on 16 vCPUs (AMD EPYC).", "ωB97X-D3(BJ) relaxations and vibrations, and single points in four functionals, in PySCF (16 atoms): 518 s on 8 vCPUs (Intel Xeon).", "search for a reaction's path, with the learned potential OrbMol-v2, 3 runs (39 atoms): 3,077 to 4,894 s each on 16 vCPUs (AMD EPYC).", "ωB97X-D3(BJ) saddle search and vibrations, and single points in four functionals, in PySCF (39 atoms): 12,573 s on 32 vCPUs (AMD EPYC).", "ωB97X-D3(BJ) relaxation of a complex, its vibrations, and single points in four functionals, in PySCF, 2 runs (39 atoms): 12,575 to 17,158 s each on 32 vCPUs (AMD EPYC, Intel Xeon)."]}